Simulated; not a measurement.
{"material": "F-43m CdS(110) on P2₁/c Pb₂O₃(10-1)", "family": "junctions of semiconductors and insulators", "design": {"substrate": "Pb2O3", "film": "CdS F-43m", "fit": 1}, "method": "One abrupt interface between two stoichiometric slabs in vacuum, at 0 K, with the film strained to the substrate. Indices are on the axes of each space group's standard setting. Each crystal was relaxed beforehand in r²SCAN+rVV10 in VASP. The learned potential PET-MAD ranked its faces and endings, and with D3 chose the arrangement, and but for magnetic metals and some other magnets set the film's thinning and inner displacements and each slab's far face, which DFT holds as they are. r²SCAN+rVV10 in our DFT code (PAW, 480 eV, dipole correction) relaxed up to 6 Å on each side of the interface, and the same atoms of each slab alone, for up to three pairs of endings. The values are those of the pair with the highest work of separation less the cost of its two cuts, which is the potential's less what the bare slabs gain in DFT. Band edges are those of the unstrained bulk crystals in HSE06, plus any spin–orbit shift from r²SCAN in VASP, lined up by the atoms' potentials in each slab's middle, and followed to the interface along any field there.", "check_against_measurements": {"summary": "The valence offsets were compared with published measurements on 103 pairs, whatever face was measured, and the conduction offsets on 40, many of them derived from measured gaps. They were 0.91 and 0.93 eV off (root mean square). Half of the valence offsets were within 0.38 eV, but 19 missed by over 1 eV, and the worst by 3.9 eV. Sorted afterwards, those with a face that is said to be made neutral by a partly filled plane, or with a warning of a field, did no better than predicting no change, and those with a gap of over 6 eV were about 1.2 eV off. The work and the dipole are unchecked. About a fifth of the library was added after this comparison: most of its magnets, ordered alloys and semimetals, every crystal of over 24 atoms, and those with Pr, Nd or a noble gas.", "properties": {"valence offset": {"bar": "missed, with a mean error in a change of 0.92 eV, against a bar of 0.35 and 1.76 for predicting no change", "least_change_taken_as_resolved": "0.95 eV"}, "conduction offset": {"bar": "missed, with a mean error in a change of 0.70 eV, against a bar of 0.35 and 1.42 for predicting no change", "least_change_taken_as_resolved": "0.95 eV"}}}, "known_limit": "Our DFT code often warns that a k-mesh, which is shifted off Γ, lacks the crystal's symmetry. For 107 bulk crystals with that warning, the HSE06 gaps were within 0.1 eV of VASP's. Its effect on the slabs is untested.", "warnings": ["Nothing tests how far the two crystals would react in time, or whether this interface could be grown. Other faces, endings or oxygen contents can give very different values."], "substrate": {"formula": "Pb2O3", "space_group": "P2_1/c", "lattice_lengths_A": [7.562, 5.659, 7.824], "face": "(10-1)", "cells_in_the_ending": 1, "outer_planes_before_relaxing": "O, O₂ at 0.5 Å, Pb₂ at 1.1 Å, Pb₂ at 1.5 Å", "on_the_relaxed_bare_face": "each element's outermost atom lies at a depth of 0.0 Å for O and 0.9 Å for Pb", "hse06_gap_eV": 1.99, "r2scan_rvv10_gap_without_spin_orbit_coupling_eV": 1.41, "spin_orbit_coupling_included": true, "bare_ionisation_energy_eV": 6.59, "bare_electron_affinity_eV": 4.6}, "film": {"formula": "CdS", "space_group": "F-43m", "lattice_lengths_A": [5.862, 5.862, 5.862], "face": "(110)", "cells_in_the_ending": 1, "outer_planes_before_relaxing": "CdS, CdS at 2.1 Å", "on_the_relaxed_bare_face": "each element's outermost atom lies at a depth of 0.0 Å for S and 0.6 Å for Cd", "note": "The lattice lengths are the unstrained crystal's, and the bare levels the strained film's.", "hse06_gap_eV": 2.11, "r2scan_rvv10_gap_without_spin_orbit_coupling_eV": 1.5, "spin_orbit_coupling_included": true, "bare_ionisation_energy_eV": 6.64, "bare_electron_affinity_eV": 4.53}, "fit": "2 cells of CdS(110) on 1 of Pb₂O₃(10-1), with [001] along [010], in 48.0 Å² and 114 atoms; the film is strained by +2.4% and −3.5% in the plane and +1.1% along its normal", "values": {"valence_offset_eV": -0.14, "conduction_offset_eV": -0.02, "work_of_separation_J_per_m2": 0.88, "shortest_distance_across_A": 1.65, "interface_dipole_eV": -0.09, "alignment": "between types I and II, as the two conduction edges are nearly level"}, "standard_errors": {}, "definitions": {"valence_offset_eV": "The film's valence edge less the substrate's.", "conduction_offset_eV": "The film's conduction edge less the substrate's.", "work_of_separation_J_per_m2": "The energy to part the interface into two relaxed slabs, with the film still strained.", "shortest_distance_across_A": "The shortest distance between an atom of the substrate and one of the film.", "interface_dipole_eV": "How far joining raises the film's levels against the substrate's, from where a common vacuum level puts them."}, "search": ["the learned potential PET-MAD, with D3's dispersion, relaxed 32 placings, and has a work of separation of 0.90 J/m² for this one", "Pb₂O₃ ends, before relaxing and in one cell of its face, in O, O₂ at 0.5 Å, Pb₂ at 1.1 Å, Pb₂ at 1.5 Å", "CdS ends, before relaxing and in one cell of its face, in CdS, CdS at 2.1 Å"], "other_endings": [], "bonding": "shortest distance across 1.65 Å (S–O, the film's atom first); contacts within 1.17 times their covalent radii and 0.7 Å of both atoms' shortest: S–O 2.1 per nm² at 1.65 Å, Cd–O 4.2 per nm² at 2.16–2.18 Å", "structure": {"cell_A": [[5.659, 0.0, 0.0], [0.0, 8.49, 0.0], [0.0, 0.0, 57.6]], "symbols": "O O O Pb Pb Pb Pb O O O O O O Pb Pb Pb Pb O O O O O O Pb Pb Pb Pb O O O O O O Pb Pb Pb Pb O O O O O O Pb Pb Pb Pb O O O O O O Pb Pb Pb Pb O O O O O O Pb Pb Pb Pb O O O Cd S Cd S Cd S Cd S Cd S Cd S Cd S Cd S Cd S Cd S Cd S Cd S Cd S Cd S Cd S Cd S Cd S Cd S Cd S Cd S Cd S Cd S", "substrate_atoms": 70, "positions_from_the_learned_potential_A": [[2.23, 5.74, 6.77], [4.98, 4.03, 6.99], [2.04, 2.29, 7.32], [4.13, 1.86, 7.71], [4.07, 5.79, 7.78], [1.28, 4.14, 7.89], [1.31, 7.99, 7.86], [3.53, 7.78, 8.39], [0.3, 6.04, 8.78], [3.04, 4.65, 9.28], [0.34, 3.17, 9.68], [3.41, 1.76, 10.03], [0.76, 0.1, 10.15], [4.25, 8.08, 10.74], [4.23, 3.64, 10.84], [1.45, 1.86, 11.1], [1.47, 5.86, 11.19], [4.93, 5.43, 11.69], [2.31, 3.71, 11.88], [5.28, 2.35, 12.3], [2.45, 0.83, 12.85], [5.14, 7.97, 13.27], [2.11, 6.28, 13.52], [4.3, 5.81, 13.97], [4.27, 1.36, 14.0], [1.39, 8.08, 14.36], [1.36, 3.63, 14.38], [3.55, 3.16, 14.84], [0.52, 1.46, 15.09], [3.21, 0.11, 15.51], [0.38, 7.08, 16.06], [3.35, 5.73, 16.47], [0.72, 4.04, 16.72], [4.19, 3.57, 17.18], [4.22, 7.61, 17.2], [1.44, 5.84, 17.56], [1.47, 1.39, 17.59], [4.94, 0.91, 18.05], [2.31, 7.71, 18.29], [5.28, 6.36, 18.71], [2.45, 4.84, 19.26], [5.14, 3.49, 19.68], [2.11, 1.8, 19.93], [4.3, 1.32, 20.38], [4.27, 5.36, 20.41], [1.39, 3.6, 20.77], [1.36, 7.64, 20.8], [3.55, 7.16, 21.25], [0.52, 5.47, 21.5], [3.21, 4.12, 21.92], [0.38, 2.6, 22.47], [3.35, 1.25, 22.89], [0.74, 8.04, 23.12], [4.21, 7.59, 23.57], [4.24, 3.15, 23.6], [1.44, 1.33, 24.01], [1.52, 5.48, 23.9], [4.96, 4.99, 24.42], [2.32, 3.24, 24.68], [5.32, 2.02, 25.18], [2.27, 0.58, 25.9], [5.14, 7.7, 25.81], [2.21, 5.66, 26.23], [4.41, 5.63, 26.63], [4.25, 0.92, 26.79], [1.44, 7.49, 27.43], [1.53, 3.39, 26.88], [3.58, 2.77, 27.67], [0.42, 1.24, 28.36], [3.6, 7.8, 28.1], [4.77, 3.12, 50.21], [0.2, 5.25, 50.83], [1.53, 5.24, 48.7], [2.91, 3.12, 48.55], [4.38, 3.11, 46.46], [0.11, 5.23, 46.54], [1.51, 5.22, 44.42], [2.9, 3.1, 44.42], [4.34, 3.1, 42.33], [0.07, 5.22, 42.32], [1.51, 5.22, 40.23], [2.9, 3.1, 40.23], [4.34, 3.1, 38.13], [0.07, 5.22, 38.13], [1.51, 5.22, 36.04], [2.9, 3.1, 36.04], [4.35, 3.09, 33.95], [0.04, 5.24, 34.0], [1.39, 5.2, 31.87], [2.91, 3.17, 31.86], [4.18, 3.29, 29.7], [0.17, 5.18, 29.72], [4.77, 7.37, 50.21], [0.2, 1.0, 50.83], [1.53, 1.0, 48.7], [2.91, 7.37, 48.55], [4.38, 7.36, 46.46], [0.11, 0.99, 46.54], [1.51, 0.98, 44.42], [2.9, 7.35, 44.42], [4.34, 7.35, 42.33], [0.07, 0.98, 42.32], [1.51, 0.98, 40.23], [2.9, 7.35, 40.23], [4.34, 7.35, 38.13], [0.07, 0.98, 38.13], [1.51, 0.98, 36.04], [2.9, 7.35, 36.04], [4.34, 7.38, 33.96], [0.11, 0.99, 33.9], [1.64, 1.02, 31.83], [2.85, 7.32, 31.92], [4.46, 7.26, 30.0], [5.59, 1.11, 29.9]], "relaxed_positions_A": [[2.23, 5.74, 6.77], [4.98, 4.03, 6.99], [2.04, 2.29, 7.32], [4.13, 1.86, 7.71], [4.07, 5.79, 7.78], [1.28, 4.14, 7.89], [1.31, 7.99, 7.86], [3.53, 7.78, 8.39], [0.3, 6.04, 8.78], [3.04, 4.65, 9.28], [0.34, 3.17, 9.68], [3.41, 1.76, 10.03], [0.76, 0.1, 10.15], [4.25, 8.08, 10.74], [4.23, 3.64, 10.84], [1.45, 1.86, 11.1], [1.47, 5.86, 11.19], [4.93, 5.43, 11.69], [2.31, 3.71, 11.88], [5.28, 2.35, 12.3], [2.45, 0.83, 12.85], [5.14, 7.97, 13.27], [2.11, 6.28, 13.52], [4.3, 5.81, 13.97], [4.27, 1.36, 14.0], [1.39, 8.08, 14.36], [1.36, 3.63, 14.38], [3.55, 3.16, 14.84], [0.52, 1.46, 15.09], [3.21, 0.11, 15.51], [0.38, 7.08, 16.06], [3.35, 5.73, 16.47], [0.72, 4.04, 16.72], [4.19, 3.57, 17.18], [4.22, 7.61, 17.2], [1.44, 5.84, 17.56], [1.47, 1.39, 17.59], [4.94, 0.91, 18.05], [2.31, 7.71, 18.29], [5.28, 6.36, 18.71], [2.45, 4.84, 19.26], [5.14, 3.49, 19.68], [2.11, 1.8, 19.93], [4.3, 1.32, 20.38], [4.27, 5.36, 20.41], [1.39, 3.6, 20.77], [1.36, 7.64, 20.8], [3.55, 7.16, 21.25], [0.52, 5.47, 21.5], [3.21, 4.12, 21.92], [0.38, 2.6, 22.47], [3.35, 1.25, 22.89], [0.7, 8.07, 23.09], [4.19, 7.59, 23.57], [4.24, 3.15, 23.6], [1.43, 1.32, 24.01], [1.51, 5.48, 23.93], [4.97, 4.97, 24.41], [2.3, 3.24, 24.68], [5.31, 2.02, 25.18], [2.29, 0.53, 25.86], [5.16, 7.68, 25.79], [2.21, 5.64, 26.23], [4.41, 5.65, 26.63], [4.26, 0.89, 26.76], [1.45, 7.46, 27.46], [1.53, 3.39, 26.89], [3.56, 2.72, 27.66], [0.42, 1.23, 28.29], [3.62, 7.78, 28.07], [4.76, 3.14, 50.19], [0.19, 5.26, 50.81], [1.51, 5.26, 48.68], [2.9, 3.14, 48.52], [4.36, 3.13, 46.44], [0.1, 5.25, 46.52], [1.49, 5.24, 44.4], [2.89, 3.12, 44.4], [4.32, 3.11, 42.3], [0.06, 5.24, 42.3], [1.49, 5.24, 40.21], [2.89, 3.12, 40.2], [4.32, 3.11, 38.11], [0.06, 5.24, 38.11], [1.49, 5.24, 36.01], [2.89, 3.12, 36.01], [4.35, 3.1, 33.93], [0.03, 5.24, 33.97], [1.39, 5.2, 31.85], [2.91, 3.17, 31.84], [4.21, 3.24, 29.68], [0.16, 5.16, 29.69], [4.76, 7.38, 50.19], [0.19, 1.02, 50.81], [1.51, 1.01, 48.68], [2.9, 7.38, 48.52], [4.36, 7.37, 46.44], [0.1, 1.0, 46.52], [1.49, 0.99, 44.4], [2.89, 7.36, 44.4], [4.32, 7.36, 42.3], [0.06, 0.99, 42.3], [1.49, 0.99, 40.21], [2.89, 7.36, 40.2], [4.32, 7.36, 38.11], [0.06, 0.99, 38.11], [1.49, 0.99, 36.01], [2.89, 7.36, 36.01], [4.34, 7.38, 33.94], [0.1, 0.99, 33.86], [1.65, 1.01, 31.8], [2.85, 7.31, 31.89], [4.47, 7.26, 29.98], [5.62, 1.09, 29.86]], "largest_force_eV_per_A": 0.021}, "run_times": ["structure search with the learned potential PET-MAD and D3 (114 atoms): 205 s on 16 vCPUs (Intel Xeon).", "r²SCAN+rVV10 potentials and edges of a bulk crystal in our DFT code, 2 runs (2 to 20 atoms): 13 to 25 s each on 16 vCPUs (Intel Xeon).", "HSE06 band edges of a bulk crystal in our DFT code (20 atoms): 13 s on 60 vCPUs (AMD EPYC).", "HSE06 band edges of a bulk crystal in our DFT code (2 atoms): 7 s on 16 vCPUs (Intel Xeon).", "r²SCAN+rVV10 relaxation of a slab in our DFT code, 3 runs (44 to 114 atoms): 19 to 475 s each on 16 vCPUs (AMD EPYC).", "r²SCAN+rVV10 single point of a slab in our DFT code, 3 runs (44 to 114 atoms): 69 to 230 s each on 16 vCPUs (AMD EPYC, Intel Xeon)."]}